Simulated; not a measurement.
{"formula": "Ni5AlSe8", "space_group": "F-43m", "property": "Bader charges", "method": {"name": "r²SCAN, with Bader's analysis of the density", "program": "our DFT code", "known_error": "In our tests on over 100 crystals, our DFT code's and VASP's mean charges of an element differed by 0.01 e in the median, and by about 0.3 e at most, in perchlorates, where our DFT code's match a calculation with all the electrons."}, "notes": ["Sites are numbered by element in the order of the structure's list, and are given only where an element's atoms differ by 0.05 e or more.", "A Bader charge is not an oxidation state: in a salt it's usually smaller, and in an alloy it also counts how the atoms share the space.", "Our own script averages the atoms' charges, and gives any maximum of the density on a bond between two like atoms of a non-metal or metalloid to those atoms.", "Electrons between the atoms, as in an electride, count as an atom's unless the density has a maximum there.", "The remaining notes are on the crystal's structure and ground state.", "Without a U, r²SCAN can turn an insulating sulfide or selenide with moments into a metal, as r²SCAN did GaV₄S₈ in our tests, though most such metals had no gap in HSE06 either.", "r²SCAN can give a metal moments that are too large, or that the real one lacks, and can choose the wrong order."], "values": {"mean_charges_e": {"Ni": 0.59, "Al": 2.19, "Se": -0.65}, "charges_of_unlike_sites_e": {"Ni1": 0.47, "Ni2": 0.63, "Se1": -0.43, "Se2": -0.86}, "mean_basin_volumes_Å3": {"Al": 6.5, "Ni": 11.5, "Se": 24.9}}, "structure": {"cell": {"a": 10.172}, "sites": [["Al", "4a", 0, 0, 0], ["Ni", "4c", 0.25, 0.25, 0.25], ["Ni", "16e", 0.6227, 0.6227, 0.6227], ["Se", "16e", 0.3833, 0.3833, 0.3833], ["Se", "16e", 0.8644, 0.8644, 0.8644]], "relaxed_in": "r²SCAN", "starting_structure": "a guess, made by putting other elements into a known structure and scaling its cell"}, "ground_state": {"method": "r²SCAN", "program": "our DFT code", "energy_above_hull_meV_per_atom": 41, "magnetic_order": "ferrimagnetic"}, "run_times": {"this_property": ["Our DFT code, r²SCAN single point with Bader charges (14 atoms, 7×7×7 k-mesh, spin-polarised): 3.3 min on 4 vCPUs (Intel Xeon)."]}}